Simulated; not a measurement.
{"formula": "Ca4Ru2O9", "space_group": "P2_1/c", "property": "effective masses", "method": {"name": "r²SCAN without spin–orbit coupling or phonons, as the bare bands' conductivity masses, averaged over each edge's carriers at 300 K", "program": "The DFT code and BoltzTraP2 26.3.1", "known_error": "We have no test on magnets or on bands as narrow as its electrons' and holes', whose masses depend strongly on the functional, and whose real carriers often hop as small polarons."}, "notes": ["A carrier's mass is the harmonic mean over directions.", "The distance to the next band is the least at one k-point, among the states within 0.1 eV of the edge.", "The moments are held in their order, which a real crystal may have lost at 300 K. Another order, even of nearly the same energy, can halve or double a heavy mass.", "Coordinates of k are in the reciprocal axes of the conventional cell.", "The remaining notes are on the crystal's structure and ground state.", "r²SCAN can choose the wrong magnetic order, or give one to a crystal that really has none."], "caution": "Some of these results are doubtful; see the notes after them.", "values": {"electron_mass_mₑ": 5.7, "electron_masses_by_direction_mₑ": {"along b": 3.2, "at 4° from the normal to the ab plane": 5.5, "at 4° from a": 31}, "electron_density_of_states_mass_mₑ": 5.9, "effective_density_of_conduction_states_at_300_K_per_cm3": 3.6e+20, "conduction_bottom_at": "Γ", "distance_to_the_next_conduction_band_of_its_spin_eV": 0.0, "hole_mass_mₑ": 5.4, "hole_masses_by_direction_mₑ": {"along c": 3.5, "along b": 4.2, "along a": 32}, "hole_density_of_states_mass_mₑ": 7.4, "effective_density_of_valence_states_at_300_K_per_cm3": 5.1e+20, "valence_top_at": "zone-boundary point k = (0, 0.5, 0.5)", "distance_to_the_next_valence_band_of_its_spin_eV": 0.0}, "structure": {"cell": {"a": 13.525, "b": 5.683, "c": 9.541, "beta": 90.92}, "sites": [["Ca", "2a", 0, 0, 0], ["Ca", "2b", 0.5, 0, 0], ["Ca", "4e", 0.0799, 0.0596, 0.332], ["Ca", "4e", 0.2553, 0.5631, 0.512], ["Ca", "4e", 0.4085, 0.059, 0.6641], ["Ru", "4e", 0.1689, 0.5033, 0.1734], ["Ru", "4e", 0.3299, 0.0064, 0.3395], ["O", "4e", 0.0588, 0.1767, 0.6091], ["O", "4e", 0.0938, 0.717, 0.6499], ["O", "4e", 0.1291, 0.0395, 0.8594], ["O", "4e", 0.2151, 0.535, 0.9709], ["O", "4e", 0.2503, 0.2043, 0.2009], ["O", "4e", 0.2847, 0.7062, 0.2363], ["O", "4e", 0.3679, 0.2175, 0.9349], ["O", "4e", 0.4049, 0.6815, 0.966], ["O", "4e", 0.4403, 0.0367, 0.2191]], "relaxed_in": "r²SCAN", "starting_structure": "a guess, made by putting other elements into another crystal's structure, and relaxing or resizing it with learned potentials"}, "ground_state": {"method": "r²SCAN", "program": "dft", "energy_above_hull_meV_per_atom": 0, "magnetic_order": "antiferromagnetic"}, "notes_on_the_results": {"notes": ["Two bands of one spin meet at the valence top.", "The gap of these bands, 1.29 eV, is well under HSE06's, 2.56, so their edges may be other states than the real ones, or have other shapes.", "The remaining notes are on the crystal's structure and ground state.", "Without a U, the gap in r²SCAN of a compound with moments on an open d shell can be several times too narrow.", "The ground state leaves out spin–orbit coupling, which is strong on Ru, and can change or remove the moments, and with them the order and any gap."]}, "run_times": {"this_property": ["r²SCAN single point with band energies, 9 runs (60 atoms, 60 k-points, spin-polarised): from 2.2 min (bands at 1 k-point) to 9.3 min (bands at 160 k-points) on 16 vCPUs (AMD EPYC), summing to 60 min.", "BoltzTraP2, band interpolation and Boltzmann transport (60 atoms, 48 bands, 427 irreducible k-points): 12 s on 4 vCPUs (AMD EPYC).", "Together these used 16 vCPU-hours."]}}